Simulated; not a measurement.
{"material": "I4/mmm TiAl₃(001) on P-1 Mg₂V₂O₇(001)", "family": "metals on semiconductors and insulators", "design": {"substrate": "Mg2V2O7", "film": "TiAl3", "fit": 1}, "method": "One abrupt interface between two stoichiometric slabs in vacuum, at 0 K, with the film strained to the substrate. Indices are on the axes of each space group's standard setting. Each crystal was relaxed beforehand in r²SCAN+rVV10 in VASP. The learned potential PET-MAD ranked its faces and endings, and with D3 chose the arrangement, and but for magnetic metals and some other magnets set the film's thinning and inner displacements and each slab's far face, which DFT holds as they are. r²SCAN+rVV10 in our DFT code (PAW, 480 eV, dipole correction) relaxed up to 6 Å on each side of the interface, and the same atoms of each slab alone, for up to three pairs of endings. The values are those of the pair with the highest work of separation less the cost of its two cuts, which is the potential's less what the bare slabs gain in DFT. Band edges are those of the unstrained bulk crystals in HSE06, plus any spin–orbit shift from r²SCAN in VASP, lined up by the atoms' potentials in each slab's middle, and followed to the interface along any field there.", "check_against_measurements": {"summary": "The barriers were compared with published measurements on 249 pairs, whatever face was measured and with a pair's two barriers related by its measured gap, and were 0.45 eV off for electrons and 0.53 for holes (root mean square), with the largest misses on wide gaps. Their differences between two substrates under one metal beat predicting none, though for electrons only narrowly without the gaps of over 5 eV, but those between two metals on one substrate didn't: they were 0.44 eV off against 0.38, though 70% of those measured at 0.2 eV or more had the right sign. The works were compared with those of 62 pairs, mostly from liquid drops on ceramics or glass and then raised by 28% (the median by which the solid metals' calculated surface energies exceed their liquids' measured surface tensions), and were 0.76 J/m² too high on average, most of all on nitrides, SiC and diamond, and their differences were worse than predicting none (1.04 against 0.54 J/m²). The dipole is unchecked. Where two metals' barriers were calculated to differ by 0.65 eV or more, the measured difference was typically a third of that, so a ranking of metals is the calculation's, and may not hold in real contacts. The 25 electron barriers that were calculated at 0.6 eV or less, with 1.5 eV or more for holes, were 0.5 eV too low on average. About a fifth of the library was added after this comparison: most of its magnets, ordered alloys and semimetals, every crystal of over 24 atoms, and those with Pr, Nd or a noble gas. Eleven electron barriers with those metals, seven of them Cr's, were then 0.77 eV off, or 0.43 without Cr on BN, which was 2.2 eV too low. Three more were stopped unfinished.", "properties": {"electron barrier": {"bar": "missed, with an error in a change of substrate of 0.63 eV, against a bar of 0.40 and 1.31 for predicting no change", "least_change_taken_as_resolved": "0.65 eV"}, "hole barrier": {"bar": "missed, with an error in a change of substrate of 0.80 eV, against a bar of 0.40 and 1.71 for predicting no change", "least_change_taken_as_resolved": "0.8 eV"}}, "failed": {"a barrier's change between two metals on one substrate": "an error of 0.44 eV, against a bar of 0.40 and 0.38 for predicting no change", "work of separation": "an error in a change of 1.04 J/m², against a bar of 0.45 and 0.54 for predicting no change"}}, "known_limit": "Against measurements of liquid metals on crystals with a gap, this method's works of separation did worse than predicting no change. They are those of ideal, clean faces, and can be many times the measured ones, above all on diamond, SiC and nitrides.", "warnings": ["Nothing tests how far the two crystals would react in time, or whether this interface could be grown. Other faces, endings or oxygen contents can give very different values."], "caution": "Some of these results are doubtful; see the notes after them.", "substrate": {"formula": "Mg2V2O7", "space_group": "P-1", "lattice_lengths_A": [4.923, 5.367, 10.513], "face": "(001)", "cells_in_the_ending": 1, "outer_planes_before_relaxing": "O₂, Mg at 0.4 Å, V at 0.9 Å, O₂ at 1.8 Å", "on_the_relaxed_bare_face": "each element's outermost atom lies at a depth of 0.0 Å for O, 0.6 Å for Mg and 1.0 Å for V", "hse06_gap_eV": 4.22, "r2scan_rvv10_gap_without_spin_orbit_coupling_eV": 3.02, "spin_orbit_coupling_included": false, "bare_ionisation_energy_eV": 8.21, "bare_electron_affinity_eV": 3.99}, "film": {"formula": "TiAl3", "space_group": "I4/mmm", "lattice_lengths_A": [3.816, 3.816, 8.548], "face": "(001)", "cells_in_the_ending": 1, "outer_planes_before_relaxing": "TiAl, Al₂ at 2.1 Å", "on_the_relaxed_bare_face": "each element's outermost atom lies at a depth of 0.0 Å for Al and 0.1 Å for Ti", "note": "The lattice lengths are the unstrained crystal's, and the bare levels the strained film's.", "bare_work_function_eV": 4.29}, "fit": "7 cells of TiAl₃(001) on 4 of Mg₂V₂O₇(001), with [110] along [010], in 104.5 Å² and 260 atoms; the film is strained by +3.2% and −0.6% in the plane and −0.5% along its normal", "values": {"electron_barrier_eV": 0.47, "hole_barrier_eV": 3.76, "work_of_separation_J_per_m2": 1.77, "shortest_distance_across_A": 1.82, "interface_dipole_eV": -0.16}, "standard_errors": {"electron_barrier_eV": 0.2, "hole_barrier_eV": 0.2, "interface_dipole_eV": 0.2}, "definitions": {"electron_barrier_eV": "The substrate's conduction edge less the Fermi level.", "hole_barrier_eV": "The Fermi level less the substrate's valence edge.", "work_of_separation_J_per_m2": "The energy to part the interface into two relaxed slabs, with the film still strained.", "shortest_distance_across_A": "The shortest distance between an atom of the substrate and one of the film.", "interface_dipole_eV": "How far joining raises the film's levels against the substrate's, from where a common vacuum level puts them.", "standard_errors": "Rough allowances for tied endings, a field in a slab, charge in r²SCAN's bands or a semimetal's gap on the k-mesh. They aren't statistical, and leave out the method's own error."}, "search": ["the learned potential PET-MAD, with D3's dispersion, relaxed 32 placings of 2 pairs of endings, and has a work of separation of 1.59 J/m² for this one", "Mg₂V₂O₇ ends, before relaxing and in one cell of its face, in O₂, Mg at 0.4 Å, V at 0.9 Å, O₂ at 1.8 Å", "TiAl₃ ends, before relaxing and in one cell of its face, in TiAl, Al₂ at 2.1 Å"], "other_endings": ["in the same DFT with TiAl₃ ending in Al₂, TiAl at 2.1 Å, which ranks 0.59 J/m² behind: electron barrier 0.45 eV, hole barrier 3.78 eV, dipole −0.14 eV and work of separation 1.20 J/m², with a bare work function of 4.30 eV for TiAl₃ and Al–O nearest across (its joined cell's furthest atom, of Mg, moved 1.86 Å; less sure, for charge in r²SCAN's own bands and a rearranged joined cell)"], "bonding": "shortest distance across 1.82 Å (Ti–O, the film's atom first); contacts within 1.17 times their covalent radii and 0.7 Å of both atoms' shortest: Ti–O 7.7 per nm² at 1.82–2.06 Å, Al–O 1.9 per nm² at 1.89–1.92 Å, Ti–V 1.0 per nm² at 2.65 Å, Al–Mg 1.0 per nm² at 3.04 Å, Al–V 1.0 per nm² at 3.19 Å", "structure": {"cell_A": [[-0.784, 5.309, 0.0], [-18.908, -5.309, 0.0], [0.0, 0.0, 44.8]], "symbols": "O O Mg V O O O V Mg O O O O Mg V O O O V Mg O O O O Mg V O O O V Mg O O O O Mg V O O O V Mg O O O O Mg V O O O V Mg O O O O Mg V O O O V Mg O O O O Mg V O O O V Mg O O O O Mg V O O O V Mg O O O O Mg V O O O V Mg O O O O Mg V O O O V Mg O O O O Mg V O O O V Mg O O O O Mg V O O O V Mg O O O O Mg V O O O V Mg O O O O Mg V O O O V Mg O O O O Mg V O O O V Mg O O O O Mg V O O O V Mg O O Al Al Ti Al Al Al Ti Al Al Al Ti Al Al Al Ti Al Al Al Ti Al Al Al Ti Al Al Al Ti Al Al Al Ti Al Al Al Ti Al Al Al Ti Al Al Al Ti Al Al Al Ti Al Al Al Ti Al Al Al Ti Al Al Al Ti Al Al Al Ti Al Al Al Ti Al Al Al Ti Al Al Al Ti Al Al Al Ti Al Al Al Ti Al", "substrate_atoms": 176, "positions_from_the_learned_potential_A": [[-11.35, -2.2, 6.55], [-13.8, 0.85, 6.82], [-9.95, -0.83, 7.13], [-12.43, -3.04, 7.51], [-13.7, -2.05, 8.09], [-11.11, -0.16, 8.5], [-11.75, -3.28, 9.17], [-11.57, 0.67, 9.82], [-13.25, -2.27, 10.32], [-10.18, 1.28, 10.6], [-12.51, -0.41, 10.76], [-9.8, -1.46, 11.59], [-12.07, -3.16, 11.84], [-13.93, 0.38, 12.05], [-10.72, -2.45, 12.61], [-10.45, 1.56, 13.31], [-11.22, -1.55, 13.89], [-13.6, -0.05, 14.06], [-14.68, 1.02, 14.86], [-12.42, -1.07, 15.37], [-13.11, -2.96, 15.54], [-11.19, 0.57, 15.79], [-13.75, -0.06, 16.63], [-11.04, -1.83, 16.88], [-12.52, 1.58, 17.05], [-10.26, -0.51, 17.56], [-11.34, 0.57, 18.36], [-12.94, -3.25, 18.53], [-14.49, -1.04, 19.12], [-13.43, -2.34, 19.81], [-11.01, 0.13, 20.37], [-12.09, -1.66, 20.64], [-10.19, 1.94, 20.84], [-12.41, 0.89, 21.64], [-9.83, -0.82, 21.82], [-10.88, -2.55, 22.02], [-13.36, -0.01, 22.72], [-12.46, -1.27, 23.52], [-13.66, 1.18, 23.98], [-11.3, 2.27, 24.09], [-11.96, -2.54, 24.86], [-10.48, 0.76, 25.09], [-11.57, -0.99, 26.01], [-13.47, -2.95, 26.32], [-7.21, 3.11, 6.55], [-8.87, 0.85, 6.82], [-5.03, -0.83, 7.13], [-8.3, 2.27, 7.51], [-8.78, -2.05, 8.09], [-6.18, -0.16, 8.5], [-7.61, 2.03, 9.17], [-6.64, 0.67, 9.82], [-8.32, -2.27, 10.32], [-5.25, 1.28, 10.6], [-7.59, -0.41, 10.76], [-5.66, 3.85, 11.59], [-7.93, 2.14, 11.84], [-9.0, 0.38, 12.05], [-6.58, 2.86, 12.61], [-5.53, 1.56, 13.31], [-6.29, -1.55, 13.89], [-8.68, -0.05, 14.06], [-9.76, 1.02, 14.86], [-7.5, -1.07, 15.37], [-8.97, 2.35, 15.54], [-6.27, 0.57, 15.79], [-8.82, -0.06, 16.63], [-6.9, 3.48, 16.88], [-7.59, 1.58, 17.05], [-5.33, -0.51, 17.56], [-6.41, 0.57, 18.36], [-8.8, 2.06, 18.53], [-9.56, -1.04, 19.12], [-8.51, -2.34, 19.81], [-6.09, 0.13, 20.37], [-7.16, -1.64, 20.61], [-5.31, 1.95, 20.83], [-7.49, 0.82, 21.8], [-4.93, -0.81, 21.9], [-6.79, 2.71, 22.01], [-8.42, -0.35, 22.63], [-7.49, -1.79, 23.27], [-8.94, 0.28, 24.06], [-6.46, 2.1, 24.4], [-7.77, 3.01, 24.92], [-5.28, 0.9, 25.39], [-6.4, -0.82, 25.75], [-9.01, 2.16, 25.88], [-2.29, 3.11, 6.55], [-3.95, 0.85, 6.82], [-0.89, 4.48, 7.13], [-3.37, 2.27, 7.51], [-4.64, 3.26, 8.09], [-1.26, -0.16, 8.5], [-2.68, 2.03, 9.17], [-1.72, 0.67, 9.82], [-4.19, 3.04, 10.32], [-0.33, 1.28, 10.6], [-2.66, -0.41, 10.76], [-0.74, 3.85, 11.59], [-3.01, 2.14, 11.84], [-4.08, 0.38, 12.05], [-1.66, 2.86, 12.61], [-0.61, 1.56, 13.31], [-2.16, 3.76, 13.89], [-3.75, -0.05, 14.06], [-4.84, 1.02, 14.86], [-3.36, 4.24, 15.37], [-4.05, 2.35, 15.54], [-1.34, 0.57, 15.79], [-3.9, -0.06, 16.63], [-1.98, 3.48, 16.88], [-2.67, 1.58, 17.05], [-1.19, 4.8, 17.56], [-1.49, 0.57, 18.36], [-3.87, 2.06, 18.53], [-4.64, -1.04, 19.12], [-4.37, 2.97, 19.81], [-1.17, 0.13, 20.37], [-3.04, 3.68, 20.61], [-0.39, 1.98, 20.86], [-2.61, 0.9, 21.75], [-0.85, 4.6, 21.9], [-1.86, 2.77, 22.06], [-3.52, -0.22, 22.66], [-3.29, 3.73, 23.31], [-3.96, 0.49, 24.07], [-1.38, 2.46, 24.35], [-2.62, 3.44, 24.95], [-19.04, -3.93, 25.4], [-1.95, 4.89, 25.77], [-3.86, 2.55, 25.86], [-16.27, -2.2, 6.55], [-17.94, -4.46, 6.82], [-14.88, -0.83, 7.13], [-17.36, -3.04, 7.51], [-18.63, -2.05, 8.09], [-16.03, -0.16, 8.5], [-16.67, -3.28, 9.17], [-16.49, 0.67, 9.82], [-18.17, -2.27, 10.32], [-15.1, 1.28, 10.6], [-17.43, -0.41, 10.76], [-14.72, -1.46, 11.59], [-17.0, -3.16, 11.84], [-18.06, -4.92, 12.05], [-15.64, -2.45, 12.61], [-14.59, -3.75, 13.31], [-16.14, -1.55, 13.89], [-18.52, -0.05, 14.06], [-18.82, -4.29, 14.86], [-17.35, -1.07, 15.37], [-18.03, -2.96, 15.54], [-16.11, 0.57, 15.79], [-18.67, -0.06, 16.63], [-15.97, -1.83, 16.88], [-16.65, -3.73, 17.05], [-15.18, -0.51, 17.56], [-16.26, 0.57, 18.36], [-17.86, -3.25, 18.53], [-19.41, -1.04, 19.12], [-18.36, -2.34, 19.81], [-15.94, 0.13, 20.37], [-17.01, -1.6, 20.58], [-14.37, -3.31, 20.85], [-16.63, -4.32, 21.58], [-14.8, -0.61, 22.01], [-15.84, -2.46, 21.99], [-18.37, -0.0, 22.59], [-17.38, -1.31, 23.26], [-17.91, -4.44, 23.95], [-15.38, -2.55, 24.0], [-16.54, -1.54, 24.82], [-14.5, -3.89, 24.91], [-15.84, -0.19, 25.76], [-17.65, -2.42, 25.86], [-18.94, -1.34, 38.25], [-2.79, 3.59, 38.25], [-0.82, -0.21, 36.23], [-1.22, 2.45, 36.17], [-2.79, 3.59, 34.1], [-18.94, -1.34, 34.09], [-1.21, 2.44, 32.0], [-0.82, -0.22, 32.04], [-18.94, -1.38, 29.92], [-2.8, 3.61, 29.92], [-1.68, 5.04, 27.71], [-1.22, 2.39, 28.04], [-5.55, 3.21, 38.25], [-8.31, 2.83, 38.25], [-6.34, -0.97, 36.23], [-6.73, 1.69, 36.17], [-8.31, 2.83, 34.1], [-5.55, 3.21, 34.09], [-6.74, 1.74, 31.99], [-6.36, -0.93, 32.02], [-5.54, 3.29, 29.93], [-8.32, 2.95, 29.88], [-6.36, -0.83, 27.7], [-6.65, 1.82, 28.02], [-2.4, 0.93, 38.25], [-5.16, 0.55, 38.25], [-3.97, 2.07, 36.23], [-3.58, -0.59, 36.17], [-5.16, 0.55, 34.1], [-2.4, 0.93, 34.09], [-3.59, -0.56, 32.01], [-3.97, 2.1, 32.04], [-2.41, 0.94, 29.94], [-5.16, 0.62, 29.94], [-3.95, 2.18, 27.74], [-3.64, -0.47, 27.97], [-10.28, -2.86, 38.25], [-13.04, -3.24, 38.25], [-11.85, -1.72, 36.23], [-12.25, 0.93, 36.17], [-13.04, -3.24, 34.1], [-10.28, -2.86, 34.09], [-12.25, 0.88, 31.92], [-11.86, -1.77, 31.95], [-10.27, -2.86, 29.85], [-13.02, -3.37, 29.81], [-11.78, -2.47, 27.41], [-11.92, 0.24, 27.42], [-7.91, 0.18, 38.25], [-10.67, -0.21, 38.25], [-9.49, 1.31, 36.23], [-9.1, -1.34, 36.17], [-10.67, -0.2, 34.1], [-7.91, 0.17, 34.09], [-9.12, -1.3, 31.95], [-9.51, 1.36, 32.0], [-7.92, 0.29, 29.89], [-10.71, -0.15, 29.88], [-9.4, 1.65, 27.68], [-9.23, -1.08, 27.92], [-15.79, -3.62, 38.25], [-18.55, -4.0, 38.25], [-17.37, -2.48, 36.23], [-17.76, 0.17, 36.17], [-18.55, -4.0, 34.1], [-15.79, -3.62, 34.09], [-17.75, 0.15, 31.98], [-17.34, -2.5, 32.01], [-15.76, -3.67, 29.85], [-18.54, -4.04, 29.93], [-17.39, -2.59, 27.75], [-17.83, 0.1, 27.97], [-13.43, -0.58, 38.25], [-16.19, -0.96, 38.25], [-15.0, 0.55, 36.23], [-14.61, -2.1, 36.17], [-16.19, -0.96, 34.1], [-13.43, -0.59, 34.09], [-14.59, -2.15, 31.94], [-14.99, 0.5, 31.97], [-13.42, -0.7, 29.73], [-16.15, -1.02, 29.84], [-15.04, 0.43, 27.6], [-14.55, -2.22, 27.73]], "relaxed_positions_A": [[-11.35, -2.2, 6.55], [-13.8, 0.85, 6.82], [-9.95, -0.83, 7.13], [-12.43, -3.04, 7.51], [-13.7, -2.05, 8.09], [-11.11, -0.16, 8.5], [-11.75, -3.28, 9.17], [-11.57, 0.67, 9.82], [-13.25, -2.27, 10.32], [-10.18, 1.28, 10.6], [-12.51, -0.41, 10.76], [-9.8, -1.46, 11.59], [-12.07, -3.16, 11.84], [-13.93, 0.38, 12.05], [-10.72, -2.45, 12.61], [-10.45, 1.56, 13.31], [-11.22, -1.55, 13.89], [-13.6, -0.05, 14.06], [-14.68, 1.02, 14.86], [-12.42, -1.07, 15.37], [-13.11, -2.96, 15.54], [-11.19, 0.57, 15.79], [-13.75, -0.06, 16.63], [-11.04, -1.83, 16.88], [-12.52, 1.58, 17.05], [-10.26, -0.51, 17.56], [-11.34, 0.57, 18.36], [-12.94, -3.25, 18.53], [-14.49, -1.04, 19.12], [-13.43, -2.34, 19.81], [-11.01, 0.13, 20.37], [-12.12, -1.61, 20.63], [-10.17, 1.9, 20.82], [-12.53, 1.04, 21.42], [-9.79, -0.86, 21.66], [-10.84, -2.52, 21.9], [-13.53, 0.39, 22.62], [-12.4, -0.49, 23.63], [-14.08, 1.76, 23.57], [-11.65, 2.51, 23.94], [-12.23, -2.07, 24.7], [-10.91, 0.81, 24.69], [-11.71, -0.58, 26.02], [-13.47, -2.57, 26.09], [-7.21, 3.11, 6.55], [-8.87, 0.85, 6.82], [-5.03, -0.83, 7.13], [-8.3, 2.27, 7.51], [-8.78, -2.05, 8.09], [-6.18, -0.16, 8.5], [-7.61, 2.03, 9.17], [-6.64, 0.67, 9.82], [-8.32, -2.27, 10.32], [-5.25, 1.28, 10.6], [-7.59, -0.41, 10.76], [-5.66, 3.85, 11.59], [-7.93, 2.14, 11.84], [-9.0, 0.38, 12.05], [-6.58, 2.86, 12.61], [-5.53, 1.56, 13.31], [-6.29, -1.55, 13.89], [-8.68, -0.05, 14.06], [-9.76, 1.02, 14.86], [-7.5, -1.07, 15.37], [-8.97, 2.35, 15.54], [-6.27, 0.57, 15.79], [-8.82, -0.06, 16.63], [-6.9, 3.48, 16.88], [-7.59, 1.58, 17.05], [-5.33, -0.51, 17.56], [-6.41, 0.57, 18.36], [-8.8, 2.06, 18.53], [-9.56, -1.04, 19.12], [-8.51, -2.34, 19.81], [-6.09, 0.13, 20.37], [-7.15, -1.67, 20.59], [-5.31, 1.95, 20.8], [-7.48, 0.82, 21.78], [-4.89, -0.89, 21.82], [-6.82, 2.71, 22.1], [-8.46, -0.33, 22.6], [-7.6, -1.7, 23.31], [-9.22, 0.37, 23.88], [-6.65, 2.05, 24.29], [-7.91, 2.91, 25.01], [-5.37, 0.89, 25.18], [-6.45, -0.76, 25.55], [-9.42, 2.05, 25.64], [-2.29, 3.11, 6.55], [-3.95, 0.85, 6.82], [-0.89, 4.48, 7.13], [-3.37, 2.27, 7.51], [-4.64, 3.26, 8.09], [-1.26, -0.16, 8.5], [-2.68, 2.03, 9.17], [-1.72, 0.67, 9.82], [-4.19, 3.04, 10.32], [-0.33, 1.28, 10.6], [-2.66, -0.41, 10.76], [-0.74, 3.85, 11.59], [-3.01, 2.14, 11.84], [-4.08, 0.38, 12.05], [-1.66, 2.86, 12.61], [-0.61, 1.56, 13.31], [-2.16, 3.76, 13.89], [-3.75, -0.05, 14.06], [-4.84, 1.02, 14.86], [-3.36, 4.24, 15.37], [-4.05, 2.35, 15.54], [-1.34, 0.57, 15.79], [-3.9, -0.06, 16.63], [-1.98, 3.48, 16.88], [-2.67, 1.58, 17.05], [-1.19, 4.8, 17.56], [-1.49, 0.57, 18.36], [-3.87, 2.06, 18.53], [-4.64, -1.04, 19.12], [-4.37, 2.97, 19.81], [-1.17, 0.13, 20.37], [-3.02, 3.65, 20.62], [-0.39, 2.01, 20.86], [-2.59, 0.85, 21.7], [-0.87, 4.7, 22.06], [-1.88, 2.73, 22.13], [-3.48, -0.31, 22.6], [-3.28, 3.7, 23.36], [-4.01, 0.44, 23.95], [-1.36, 2.28, 24.24], [-2.53, 3.25, 25.01], [-18.84, -4.12, 25.07], [-1.76, 4.85, 25.51], [-4.03, 2.38, 25.64], [-16.27, -2.2, 6.55], [-17.94, -4.46, 6.82], [-14.88, -0.83, 7.13], [-17.36, -3.04, 7.51], [-18.63, -2.05, 8.09], [-16.03, -0.16, 8.5], [-16.67, -3.28, 9.17], [-16.49, 0.67, 9.82], [-18.17, -2.27, 10.32], [-15.1, 1.28, 10.6], [-17.43, -0.41, 10.76], [-14.72, -1.46, 11.59], [-17.0, -3.16, 11.84], [-18.06, -4.92, 12.05], [-15.64, -2.45, 12.61], [-14.59, -3.75, 13.31], [-16.14, -1.55, 13.89], [-18.52, -0.05, 14.06], [-18.82, -4.29, 14.86], [-17.35, -1.07, 15.37], [-18.03, -2.96, 15.54], [-16.11, 0.57, 15.79], [-18.67, -0.06, 16.63], [-15.97, -1.83, 16.88], [-16.65, -3.73, 17.05], [-15.18, -0.51, 17.56], [-16.26, 0.57, 18.36], [-17.86, -3.25, 18.53], [-19.41, -1.04, 19.12], [-18.36, -2.34, 19.81], [-15.94, 0.13, 20.37], [-16.98, -1.62, 20.53], [-14.43, -3.29, 20.82], [-16.52, -4.49, 21.78], [-14.76, -0.57, 21.96], [-15.86, -2.46, 22.06], [-18.22, -0.33, 22.66], [-17.58, -1.84, 23.01], [-17.22, -5.08, 24.37], [-15.5, -2.05, 24.12], [-16.77, -1.23, 24.98], [-14.73, -3.56, 24.87], [-15.48, 0.04, 25.64], [-17.81, -2.54, 25.62], [-18.99, -1.37, 38.04], [-2.84, 3.56, 38.04], [-0.87, -0.23, 36.02], [-1.26, 2.42, 35.96], [-2.84, 3.56, 33.89], [-18.99, -1.37, 33.89], [-1.26, 2.41, 31.78], [-0.86, -0.24, 31.82], [-18.99, -1.42, 29.71], [-2.82, 3.57, 29.72], [-1.8, 4.91, 27.4], [-1.23, 2.32, 27.77], [-5.59, 3.18, 38.04], [-8.35, 2.8, 38.04], [-6.38, -0.99, 36.02], [-6.78, 1.66, 35.96], [-8.35, 2.8, 33.89], [-5.59, 3.18, 33.89], [-6.78, 1.7, 31.79], [-6.38, -0.96, 31.82], [-5.58, 3.24, 29.73], [-8.32, 2.89, 29.7], [-6.42, -0.95, 27.42], [-6.69, 1.76, 27.78], [-2.45, 0.91, 38.04], [-5.2, 0.53, 38.04], [-4.02, 2.04, 36.02], [-3.63, -0.61, 35.96], [-5.2, 0.53, 33.89], [-2.44, 0.9, 33.89], [-3.62, -0.59, 31.78], [-4.01, 2.07, 31.82], [-2.43, 0.92, 29.74], [-5.21, 0.59, 29.74], [-3.91, 2.24, 27.47], [-3.72, -0.47, 27.79], [-10.32, -2.88, 38.04], [-13.08, -3.27, 38.04], [-11.9, -1.75, 36.02], [-12.29, 0.9, 35.96], [-13.08, -3.26, 33.89], [-10.32, -2.89, 33.89], [-12.29, 0.88, 31.73], [-11.91, -1.78, 31.77], [-10.35, -2.88, 29.64], [-13.08, -3.38, 29.61], [-11.89, -2.1, 27.33], [-12.15, 0.56, 27.45], [-7.96, 0.15, 38.04], [-10.72, -0.23, 38.04], [-9.53, 1.28, 36.02], [-9.14, -1.37, 35.96], [-10.72, -0.23, 33.89], [-7.96, 0.15, 33.89], [-9.16, -1.33, 31.73], [-9.55, 1.33, 31.79], [-7.92, 0.26, 29.73], [-10.78, -0.21, 29.69], [-9.38, 1.63, 27.41], [-9.16, -1.15, 27.85], [-15.84, -3.64, 38.04], [-18.6, -4.03, 38.04], [-17.41, -2.51, 36.02], [-17.8, 0.15, 35.96], [-18.59, -4.02, 33.89], [-15.84, -3.65, 33.89], [-17.81, 0.12, 31.78], [-17.4, -2.54, 31.8], [-15.84, -3.7, 29.7], [-18.59, -4.05, 29.73], [-17.36, -2.52, 27.46], [-17.92, 0.12, 27.78], [-13.47, -0.61, 38.04], [-16.23, -0.99, 38.04], [-15.05, 0.52, 36.02], [-14.66, -2.13, 35.96], [-16.23, -0.99, 33.89], [-13.47, -0.61, 33.89], [-14.64, -2.16, 31.74], [-15.05, 0.49, 31.77], [-13.46, -0.72, 29.59], [-16.22, -1.05, 29.68], [-15.23, 0.35, 27.45], [-14.63, -2.27, 27.6]], "largest_force_eV_per_A": 0.216}, "notes_on_the_results": {"warnings": ["The Fermi level has reached r²SCAN's own conduction band, whose carriers hold it back, so the barriers are less sure. The edges are read just behind the relaxed atoms.", "Relaxation hadn't settled in the joined cell (0.22 eV/Å)."]}, "run_times": ["structure search with the learned potential PET-MAD and D3 (260 atoms): 442 s on 16 vCPUs (AMD EPYC).", "r²SCAN+rVV10 potentials and edges of a bulk crystal in our DFT code (22 atoms): 8 s on 16 vCPUs (AMD EPYC).", "HSE06 band edges of a bulk crystal in our DFT code (22 atoms): 21 s on 16 vCPUs (Intel Xeon).", "r²SCAN+rVV10 relaxation of a slab in our DFT code, 8 runs (84 to 260 atoms): 79 to 4,047 s each on 16 vCPUs (Intel Xeon).", "r²SCAN+rVV10 single point of a slab in our DFT code, 2 runs (260 atoms): 312 to 442 s each on 60 vCPUs (AMD EPYC, Intel Xeon).", "r²SCAN+rVV10 single point of a slab in our DFT code, 3 runs (84 to 176 atoms): 48 to 332 s each on 16 vCPUs (Intel Xeon)."]}